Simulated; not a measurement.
{"series": "Wet etching by NH₂O⁻, with 3 further water molecules: Si(OH)₃ bound to N", "what_changes": "the group that leaves", "about": "These values are gathered from the members' own records, and the series may have further members that aren't given here. A pair of members is compared in the methods that have both. The methods disagree on it if two put it in opposite orders, each by more than any stated margin, and it's otherwise too close to tell if one is within that margin. Signs are counted likewise. A percentage is null where the mean size is within the margin. Agreement between methods doesn't show that they're right.", "quantities": [{"quantity": "the free-energy barrier at 25 °C, in kJ/mol, as the largest rise from the separate reactants, their complex or an intermediate", "methods_and_checks": ["Each cluster is a free molecule, whose name gives the bond that breaks after a dash, or as atoms 1 and 2 of its SMILES, and one step's rate isn't a film's etch rate. The functionals' values are def2-TZVPD single points by PySCF 2.15.1, in SMD water unless another continuum is named, on B3LYP-D4's structures, which a learned potential proposed, and with B3LYP-D4's vibrations. Any CCSD(T) is Psi4 1.11's DLPNO, with MP2's correction to the basis limit and ωB97M-V's solvation. The separate reactants are the cluster alone, and the etchant with its waters, each at 1 mol/L but for water, which is pure. Every method's barrier is along the path whose top is the lowest found by ωB97M-V, though it may start from a minimum beside that path, and every method's highest free energy is on that same path, which needn't be the lowest by the other methods. These calculations missed their check against measurements. ωB97M-V's barriers are 13 kJ/mol (17%) off on average for molecules in water, and order 49 of 53 clearly different pairs rightly, but its differences are about as far off as the measured ones are large. Against films' etch rates it's 27 kJ/mol (30%) off for Si, Ge and their compounds, and 44 (54%) too low for metals' oxides. It orders only 24 of 35 clear pairs of films rightly, and wrongly makes nitride faster than silica in dilute HF, and Ge slower than Si in H₂O₂."], "members": [{"member": "Si(OH)₃–NH₂", "note": "Associative.", "ωB97M-V": 44.7, "PBE0-D3(BJ)": 43.4, "r²SCAN-D4": 39.2, "LC-ωPBE-D3(BJ)": 42.8, "CCSD(T)": 44.1, "ωB97M-V in C-PCM": 42.1}, {"member": "Si(OH)₃–NHSiH₃", "note": "Associative.", "ωB97M-V": 54.3, "PBE0-D3(BJ)": 58.7, "r²SCAN-D4": 50.2, "LC-ωPBE-D3(BJ)": 53.0, "ωB97M-V in C-PCM": 60.3}, {"member": "Si(OH)₃–N(SiH₃)₂", "note": "Associative.", "ωB97M-V": 70.7, "PBE0-D3(BJ)": 78.9, "r²SCAN-D4": 71.0, "LC-ωPBE-D3(BJ)": 80.1, "ωB97M-V in C-PCM": 74.7}], "agreement": {"margin": 4.0, "all methods": {"on_each_member's_sign": {"agree": 3, "disagree": 0}, "on_each_pair's_order": {"agree": 3, "disagree": 0}}, "PBE0-D3(BJ) against ωB97M-V": {"on_each_member's_sign": {"agree": 3, "disagree": 0}, "on_each_pair's_order": {"agree": 3, "disagree": 0}, "mean_difference": 3.77, "mean_absolute_difference_as_percent_of_the_mean_size": 8.2, "mean_absolute_difference_in_changes_between_members_as_percent_of_their_mean_size": 36.5}, "r²SCAN-D4 against ωB97M-V": {"on_each_member's_sign": {"agree": 3, "disagree": 0}, "on_each_pair's_order": {"agree": 3, "disagree": 0}, "mean_difference": -3.1, "mean_absolute_difference_as_percent_of_the_mean_size": 5.8, "mean_absolute_difference_in_changes_between_members_as_percent_of_their_mean_size": 22.3}, "LC-ωPBE-D3(BJ) against ωB97M-V": {"on_each_member's_sign": {"agree": 3, "disagree": 0}, "on_each_pair's_order": {"agree": 3, "disagree": 0}, "mean_difference": 2.07, "mean_absolute_difference_as_percent_of_the_mean_size": 7.4, "mean_absolute_difference_in_changes_between_members_as_percent_of_their_mean_size": 43.5}, "ωB97M-V in C-PCM against ωB97M-V": {"on_each_member's_sign": {"agree": 3, "disagree": 0}, "on_each_pair's_order": {"agree": 3, "disagree": 0}, "mean_difference": 2.47, "mean_absolute_difference_as_percent_of_the_mean_size": 7.4, "mean_absolute_difference_in_changes_between_members_as_percent_of_their_mean_size": 33.1}}}, {"quantity": "the path's highest free energy above the separate reactants at 25 °C, in kJ/mol", "methods_and_checks": ["Each cluster is a free molecule, whose name gives the bond that breaks after a dash, or as atoms 1 and 2 of its SMILES, and one step's rate isn't a film's etch rate. The functionals' values are def2-TZVPD single points by PySCF 2.15.1, in SMD water unless another continuum is named, on B3LYP-D4's structures, which a learned potential proposed, and with B3LYP-D4's vibrations. Any CCSD(T) is Psi4 1.11's DLPNO, with MP2's correction to the basis limit and ωB97M-V's solvation. The separate reactants are the cluster alone, and the etchant with its waters, each at 1 mol/L but for water, which is pure. Every method's barrier is along the path whose top is the lowest found by ωB97M-V, though it may start from a minimum beside that path, and every method's highest free energy is on that same path, which needn't be the lowest by the other methods. These calculations missed their check against measurements. ωB97M-V's barriers are 13 kJ/mol (17%) off on average for molecules in water, and order 49 of 53 clearly different pairs rightly, but its differences are about as far off as the measured ones are large. Against films' etch rates it's 27 kJ/mol (30%) off for Si, Ge and their compounds, and 44 (54%) too low for metals' oxides. It orders only 24 of 35 clear pairs of films rightly, and wrongly makes nitride faster than silica in dilute HF, and Ge slower than Si in H₂O₂."], "members": [{"member": "Si(OH)₃–NH₂", "ωB97M-V": 31.4, "PBE0-D3(BJ)": 26.6, "r²SCAN-D4": 21.3, "LC-ωPBE-D3(BJ)": 32.5, "CCSD(T)": 31.9, "ωB97M-V in C-PCM": 28.1}, {"member": "Si(OH)₃–NHSiH₃", "ωB97M-V": 44.4, "PBE0-D3(BJ)": 43.9, "r²SCAN-D4": 34.1, "LC-ωPBE-D3(BJ)": 47.1, "ωB97M-V in C-PCM": 42.5}, {"member": "Si(OH)₃–N(SiH₃)₂", "ωB97M-V": 49.3, "PBE0-D3(BJ)": 52.9, "r²SCAN-D4": 44.1, "LC-ωPBE-D3(BJ)": 60.2, "ωB97M-V in C-PCM": 45.6}], "agreement": {"margin": 4.0, "all methods": {"on_each_member's_sign": {"agree": 3, "disagree": 0}, "on_each_pair's_order": {"agree": 2, "disagree": 0, "too_close_to_tell": 1}}, "PBE0-D3(BJ) against ωB97M-V": {"on_each_member's_sign": {"agree": 3, "disagree": 0}, "on_each_pair's_order": {"agree": 3, "disagree": 0}, "mean_difference": -0.567, "mean_absolute_difference_as_percent_of_the_mean_size": 7.1, "mean_absolute_difference_in_changes_between_members_as_percent_of_their_mean_size": 46.9}, "r²SCAN-D4 against ωB97M-V": {"on_each_member's_sign": {"agree": 3, "disagree": 0}, "on_each_pair's_order": {"agree": 3, "disagree": 0}, "mean_difference": -8.53, "mean_absolute_difference_as_percent_of_the_mean_size": 20.5, "mean_absolute_difference_in_changes_between_members_as_percent_of_their_mean_size": 28.5}, "LC-ωPBE-D3(BJ) against ωB97M-V": {"on_each_member's_sign": {"agree": 3, "disagree": 0}, "on_each_pair's_order": {"agree": 3, "disagree": 0}, "mean_difference": 4.9, "mean_absolute_difference_as_percent_of_the_mean_size": 11.8, "mean_absolute_difference_in_changes_between_members_as_percent_of_their_mean_size": 54.7}, "ωB97M-V in C-PCM against ωB97M-V": {"on_each_member's_sign": {"agree": 3, "disagree": 0}, "on_each_pair's_order": {"agree": 2, "disagree": 0, "too_close_to_tell": 1}, "mean_difference": -2.97, "mean_absolute_difference_as_percent_of_the_mean_size": 7.1, "mean_absolute_difference_in_changes_between_members_as_percent_of_their_mean_size": 10.1}}}]}